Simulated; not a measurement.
{"formula": "Ac5TlAl5", "space_group": "P-6m2", "property": "plasma frequency and Fermi velocity", "method": {"name": "r²SCAN", "program": "The DFT code and BoltzTraP2 26.3.1", "known_error": "In our tests on 28 metals, its plasma frequencies missed the measured ones by 13% in the median and were mostly too high, most of all in the magnets Fe and FeSn, at 1.7 and 2.6 times the measured."}, "notes": ["BoltzTraP2 interpolated the bands from 364 irreducible k-points. The sums over the Fermi surface are at 300 K, without spin–orbit coupling. The plasma frequency is Drude's, unscreened. All electrons are taken to have one mean free path λ, which isn't calculated. Correlations that make electrons heavier are left out."], "values": {"plasma_frequency_eV": 2.28, "rms_fermi_velocity_1e5_m_per_s": 3.04, "resistivity_times_mean_free_path_1e-16_ohm_m2": 29.9}, "structure": {"cell": {"a": 5.868, "c": 10.853}, "sites": [["Ac", "1a", 0, 0, 0], ["Ac", "2h", "1/3", "2/3", 0.3242], ["Ac", "2i", "2/3", "1/3", 0.2059], ["Tl", "1c", "1/3", "2/3", 0], ["Al", "2g", 0, 0, 0.3025], ["Al", "3k", 0.826, 0.174, 0.5]], "relaxed_in": "r²SCAN", "starting_structure": "a guess, made by putting other elements into another crystal's structure, and relaxing or resizing it with learned potentials"}, "ground_state": {"method": "r²SCAN", "program": "dft", "energy_above_hull_meV_per_atom": 25, "magnetic_order": "none"}, "notes_on_the_results": {"notes": ["On their own k-mesh, these sums have 0.64 states per eV and atom at the Fermi level.", "The resistivity times λ is 30.7 × 10⁻¹⁶ Ω m² in the ab plane and 28.4 along c, with a harmonic mean of 29.9."]}, "run_times": {"this_property": ["r²SCAN single point with band energies (11 atoms, 196 k-points, bands at 30 k-points): 73 s on 4 vCPUs (Intel Xeon).", "r²SCAN single point with band energies, 6 runs (11 atoms, 196 k-points): from 28 s (bands at 64 k-points) to 2.1 min (bands at 320 k-points) on 16 vCPUs (Intel Xeon), summing to 7.9 min.", "BoltzTraP2, band interpolation and Boltzmann transport, 4 runs (11 atoms, 7 bands): from 3 s (30 irreducible k-points) to 4 s (364 irreducible k-points) on 4 vCPUs (AMD EPYC), summing to 15 s.", "Together these used 2.2 vCPU-hours."]}}